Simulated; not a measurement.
{"formula": "Ba2Ga2O5", "space_group": "Imma", "property": "orbital make-up of the electronic states", "method": {"name": "r²SCAN, with Löwdin's projections of the states", "program": "our DFT code", "known_error": "In our tests on 61 crystals, our DFT code and VASP agreed within 0.05 eV on a centre and 1 point on a share nine times in ten, but another choice of orbitals often changes a share by 10 to 60% of itself, and typically moves a centre by 0.1 eV, or by 0.3 for an early metal's d and 0.7 for a metal's p."}, "notes": ["Our DFT code projects the states on free atoms' orbitals, made orthogonal by Löwdin's method, and our own script averages over energy, so counts and shares are approximate.", "A shell's centre is the mean energy of the middle 80% of its filled states, over all its element's atoms, and its marks are the means around their 10% and 90% points. Its count includes its share of the bonds, so a formally empty shell has one too.", "What a shell has below the lowest energy that is counted, as in the 2s bands of N, O and F, is left out, so its count can be short.", "Energies are from the valence-band top, and states are counted down to −12 eV, or −17 for Ba 5p and Ga 4s. A shell may have gaps between its marks, so its centre is a mean and needn't be a level. Weight in a distant band can pull a mark far out, and the centre too.", "The shares of the highest filled and the lowest empty state are means over any states that are degenerate with them. Those within 0.3 eV can differ, since a flatter band nearby can outweigh that state.", "The empty d shell of Ba is projected on for the shares, and not for the counts.", "The d shell of Ba is wide enough to take in part of the neighbours' states, so its weight in the filled states can be too high.", "These states are calculated without spin–orbit coupling, which would split Ba 5p.", "The remaining notes are on the crystal's structure and ground state.", "The gap in r²SCAN is typically 20 to 30% too narrow, by our tests."], "caution": "Some of these results are doubtful; see the notes after them.", "structure": {"cell": {"a": 5.769, "b": 15.347, "c": 5.87}, "sites": [["Ba", "8h", 0, 0.1176, 0.5007], ["Ga", "4a", 0, 0, 0], ["Ga", "4e", 0, 0.25, 0.0579], ["O", "4c", 0.25, 0.25, 0.25], ["O", "8g", 0.25, 0.0073, 0.25], ["O", "8h", 0, 0.1392, 0.9424]], "relaxed_in": "r²SCAN", "starting_structure": "a guess, made by putting other elements into another crystal's structure, and relaxing or resizing it with learned potentials"}, "values": {"filled_shells": {"Ba 5p": {"electrons_per_atom": 5.8, "centre_eV": -10.22, "lower_mark_eV": -10.7, "upper_mark_eV": -8.6}, "Ga 4s": {"electrons_per_atom": 0.5, "centre_eV": -5.77, "lower_mark_eV": -7.5, "upper_mark_eV": -3.5}, "Ga 4p": {"electrons_per_atom": 0.8, "centre_eV": -3.39, "lower_mark_eV": -7.0, "upper_mark_eV": -1.6}, "O 2p": {"electrons_per_atom": 5.1, "centre_eV": -1.73, "lower_mark_eV": -4.8, "upper_mark_eV": -0.4}}, "shares_within_0.3_eV_of_the_valence_band_top_percent": {"O 2p": 93, "Ba 5d": 2, "Ga 4p": 1, "the rest": 4}, "shares_within_0.3_eV_of_the_conduction_band_bottom_percent": {"Ga 4s": 40, "Ga 4p": 8, "O 2p": 6, "Ba 5d": 5, "the rest": 40}, "shares_of_the_highest_filled_state_percent": {"O 2p": 95, "Ba 5d": 3, "the rest": 1}, "shares_of_the_lowest_empty_state_percent": {"Ga 4s": 42, "Ga 4p": 8, "Ba 5d": 5, "O 2p": 1, "the rest": 44}}, "ground_state": {"method": "r²SCAN", "program": "our DFT code", "energy_above_hull_meV_per_atom": 100, "magnetic_order": "none"}, "notes_on_the_results": {"notes": ["The highest energy at which Ba 5p holds most of the states is −9.83 eV, and the next band begins 2.35 eV above that.", "The rest of the states lies in shells that aren't named, such as most elements' outer s, or in no orbital, as between the atoms. At the conduction-band bottom it is so large that the named shells are a poor description. Most metals' empty p shells aren't projected on, so their neighbours' counts and shares take in part of that weight.", "The remaining notes are on the crystal's structure and ground state.", "Learned potentials relaxed some other structures of this formula and put them higher, and DFT didn't calculate them, so one may still be lower."]}, "run_times": {"this_property": ["Our DFT code, r²SCAN single point with density of states, 2 runs (18 atoms, 5×5×5 k-mesh, 10×10×10 k-mesh for the density of states): 19 to 29 s each on 16 vCPUs (AMD EPYC).", "Of these, the runs added for the analysis of the shells (methods run: r²SCAN) used 5.1 vCPU-minutes.", "Of these, the runs added for the analysis of the band edges (methods run: r²SCAN) used 7.7 vCPU-minutes.", "A calculation may also rest on runs that weren't added for it."]}}